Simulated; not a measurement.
{"material": "Ibam Ba₂ZnBi₂(011) on I4/mmm Ba₂ZrO₄(110)", "family": "junctions of semiconductors and insulators", "design": {"substrate": "Ba2ZrO4", "film": "Ba2ZnBi2", "fit": 1}, "method": "One abrupt interface between two stoichiometric slabs in vacuum, at 0 K, with the film strained to the substrate. Indices are on the axes of each space group's standard setting. Each crystal was relaxed beforehand in r²SCAN+rVV10 in VASP. The learned potential PET-MAD ranked its faces and endings, and with D3 chose the arrangement, and but for magnetic metals and some other magnets set the film's thinning and inner displacements and each slab's far face, which DFT holds as they are. r²SCAN+rVV10 in our DFT code (PAW, 480 eV, dipole correction) relaxed up to 6 Å on each side of the interface, and the same atoms of each slab alone, for up to three pairs of endings. The values are those of the pair with the highest work of separation less the cost of its two cuts, which is the potential's less what the bare slabs gain in DFT. Band edges are those of the unstrained bulk crystals in HSE06, plus any spin–orbit shift from r²SCAN in VASP, lined up by the atoms' potentials in each slab's middle, and followed to the interface along any field there.", "check_against_measurements": {"summary": "The valence offsets were compared with published measurements on 103 pairs, whatever face was measured, and the conduction offsets on 40, many of them derived from measured gaps. They were 0.91 and 0.93 eV off (root mean square). Half of the valence offsets were within 0.38 eV, but 19 missed by over 1 eV, and the worst by 3.9 eV. Sorted afterwards, those with a face that is said to be made neutral by a partly filled plane, or with a warning of a field, did no better than predicting no change, and those with a gap of over 6 eV were about 1.2 eV off. The work and the dipole are unchecked. About a fifth of the library was added after this comparison: most of its magnets, ordered alloys and semimetals, every crystal of over 24 atoms, and those with Pr, Nd or a noble gas.", "properties": {"valence offset": {"bar": "missed, with a mean error in a change of 0.92 eV, against a bar of 0.35 and 1.76 for predicting no change", "least_change_taken_as_resolved": "0.95 eV"}, "conduction offset": {"bar": "missed, with a mean error in a change of 0.70 eV, against a bar of 0.35 and 1.42 for predicting no change", "least_change_taken_as_resolved": "0.95 eV"}}}, "known_limit": "Our DFT code often warns that a k-mesh, which is shifted off Γ, lacks the crystal's symmetry. For 107 bulk crystals with that warning, the HSE06 gaps were within 0.1 eV of VASP's. Its effect on the slabs is untested.", "warnings": ["Spin–orbit coupling may close or invert Ba₂ZnBi₂'s gap, which these edges don't allow for, so they may be out by a few tenths of an eV.", "Nothing tests how far the two crystals would react in time, or whether this interface could be grown. Other faces, endings or oxygen contents can give very different values."], "caution": "Some of these results are doubtful; see the notes after them.", "substrate": {"formula": "Ba2ZrO4", "space_group": "I4/mmm", "lattice_lengths_A": [4.182, 4.182, 13.431], "face": "(110)", "cells_in_the_ending": 1, "outer_planes_before_relaxing": "O, Ba₂ZrO₂ at 1.5 Å, O₂ at 3.0 Å (the cut goes through a plane of O₂, and leaves it partly filled, with O)", "on_the_relaxed_bare_face": "each element's outermost atom lies at a depth of 0.0 Å for O, 1.1 Å for Zr and 1.1 Å for Ba", "hse06_gap_eV": 4.61, "r2scan_rvv10_gap_without_spin_orbit_coupling_eV": 3.61, "spin_orbit_coupling_included": true, "bare_ionisation_energy_eV": 6.25, "bare_electron_affinity_eV": 1.64}, "film": {"formula": "Ba2ZnBi2", "space_group": "Ibam", "lattice_lengths_A": [7.304, 14.387, 7.094], "face": "(011)", "cells_in_the_ending": 1, "outer_planes_before_relaxing": "BaBi, Zn at 0.9 Å, BaBi at 1.7 Å", "on_the_relaxed_bare_face": "each element's outermost atom lies at a depth of 0.0 Å for Bi, 0.1 Å for Ba and 0.9 Å for Zn", "note": "The lattice lengths are the unstrained crystal's, and the bare levels the strained film's.", "hse06_gap_eV": 0.03, "r2scan_rvv10_gap_without_spin_orbit_coupling_eV": 0.37, "spin_orbit_coupling_included": true, "bare_ionisation_energy_eV": 3.19, "bare_electron_affinity_eV": 3.16}, "fit": "2 cells of Ba₂ZnBi₂(011) on 3 of Ba₂ZrO₄(110), with [100] along [1-1-1], in 119.1 Å² and 217 atoms; the film is strained by +1.5% and +0.1% in the plane and −0.6% along its normal", "values": {"valence_offset_eV": 3.63, "conduction_offset_eV": -0.95, "work_of_separation_J_per_m2": 0.88, "shortest_distance_across_A": 2.47, "interface_dipole_eV": 0.58, "alignment": "straddling (type I), with the lower conduction edge in Ba₂ZnBi₂ and the higher valence edge in Ba₂ZnBi₂"}, "standard_errors": {}, "definitions": {"valence_offset_eV": "The film's valence edge less the substrate's.", "conduction_offset_eV": "The film's conduction edge less the substrate's.", "work_of_separation_J_per_m2": "The energy to part the interface into two relaxed slabs, with the film still strained.", "shortest_distance_across_A": "The shortest distance between an atom of the substrate and one of the film.", "interface_dipole_eV": "How far joining raises the film's levels against the substrate's, from where a common vacuum level puts them."}, "search": ["the learned potential PET-MAD, with D3's dispersion, relaxed 32 placings, and has a work of separation of 0.89 J/m² for this one", "Ba₂ZrO₄ ends, before relaxing and in one cell of its face, in O, Ba₂ZrO₂ at 1.5 Å, O₂ at 3.0 Å (the cut goes through a plane of O₂, and leaves it partly filled, with O)", "Ba₂ZnBi₂ ends, before relaxing and in one cell of its face, in BaBi, Zn at 0.9 Å, BaBi at 1.7 Å"], "other_endings": [], "bonding": "shortest distance across 2.47 Å (Ba–O, the film's atom first); contacts within 1.17 times their covalent radii and 0.7 Å of both atoms' shortest: Ba–O 5.0 per nm² at 2.47–2.73 Å, Bi–Zr 0.8 per nm² at 3.35 Å, Bi–Ba 3.4 per nm² at 3.49–3.74 Å, Zn–Ba 1.7 per nm² at 3.86–3.94 Å", "structure": {"cell_A": [[2.957, 6.715, 0.0], [-14.784, 6.715, 0.0], [0.0, 0.0, 56.0]], "symbols": "O Ba Ba Zr O O O O Ba Ba Zr O O O O Ba Ba Zr O O O O Ba Ba Zr O O O O Ba Ba Zr O O O O Ba Ba Zr O O O O Ba Ba Zr O O O O Ba Ba Zr O O O O Ba Ba Zr O O O O Ba Ba Zr O O O O Ba Ba Zr O O O O Ba Ba Zr O O O O Ba Ba Zr O O O O Ba Ba Zr O O O O Ba Ba Zr O O O O Ba Ba Zr O O O O Ba Ba Zr O O O O Ba Ba Zr O O O O Ba Ba Zr O O O O Ba Ba Zr O O O O Ba Ba Zr O O O Bi Ba Zn Ba Bi Bi Ba Zn Ba Bi Bi Ba Zn Ba Bi Bi Ba Zn Ba Bi Bi Ba Zn Ba Bi Bi Ba Zn Ba Bi Bi Ba Zn Ba Bi Bi Ba Zn Ba Bi Bi Ba Zn Ba Bi Bi Ba Zn Ba Bi Bi Ba Zn Ba Bi Bi Ba Zn Ba Bi Bi Ba Zn Ba Bi Bi Ba Zn Ba Bi", "substrate_atoms": 147, "positions_from_the_learned_potential_A": [[-4.88, 6.72, 6.95], [-9.0, 11.38, 8.03], [-6.04, 8.77, 8.03], [-9.15, 6.72, 8.0], [-8.69, 8.74, 7.99], [-8.69, 4.7, 7.98], [-7.26, 6.72, 9.38], [-4.28, 6.71, 9.67], [-8.86, 4.74, 10.99], [-8.86, 8.69, 10.99], [-5.94, 6.72, 10.95], [-5.91, 8.84, 10.94], [-8.87, 11.3, 10.94], [-4.44, 6.72, 12.46], [-7.39, 6.72, 12.46], [-8.87, 11.45, 13.94], [-5.91, 8.7, 13.94], [-8.87, 6.72, 13.94], [-8.87, 8.83, 13.94], [-8.87, 4.6, 13.94], [-7.39, 6.72, 15.41], [-4.44, 6.72, 15.41], [-8.87, 4.73, 16.89], [-8.87, 8.7, 16.89], [-5.91, 6.72, 16.89], [-5.91, 8.83, 16.89], [-8.87, 11.31, 16.89], [-4.44, 6.72, 18.37], [-7.39, 6.72, 18.37], [-8.87, 11.45, 19.85], [-5.91, 8.7, 19.85], [-8.87, 6.72, 19.85], [-8.87, 8.83, 19.85], [-8.87, 4.6, 19.85], [-7.39, 6.72, 21.33], [-4.44, 6.72, 21.33], [-8.8, 4.72, 22.75], [-8.9, 8.7, 22.79], [-5.92, 6.71, 22.85], [-5.89, 8.84, 22.85], [-9.07, 11.32, 22.84], [-4.35, 6.68, 24.26], [-7.3, 6.77, 24.44], [-9.03, 11.34, 25.64], [-5.66, 8.72, 25.73], [-9.04, 6.76, 25.76], [-9.34, 8.76, 25.42], [-8.55, 4.65, 26.04], [-4.46, 6.6, 27.1], [-10.8, 6.72, 6.95], [-0.13, 4.67, 8.03], [-11.95, 8.77, 8.03], [2.68, 6.72, 8.0], [0.18, 2.02, 7.99], [-11.64, 11.41, 7.98], [-13.17, 6.72, 9.38], [-10.19, 6.71, 9.67], [-11.81, 11.46, 10.99], [0.01, 1.98, 10.99], [-11.86, 6.72, 10.95], [-11.82, 8.84, 10.94], [-0.0, 4.59, 10.94], [-10.35, 6.72, 12.46], [-13.31, 6.72, 12.46], [0.0, 4.73, 13.94], [-11.83, 8.7, 13.94], [-14.78, 6.72, 13.94], [0.0, 2.12, 13.94], [-11.83, 11.31, 13.94], [-13.31, 6.72, 15.41], [-10.35, 6.72, 15.41], [-11.83, 11.45, 16.89], [0.0, 1.98, 16.89], [-11.83, 6.72, 16.89], [-11.83, 8.83, 16.89], [0.0, 4.6, 16.89], [-10.35, 6.72, 18.37], [-13.31, 6.72, 18.37], [0.0, 4.73, 19.85], [-11.83, 8.7, 19.85], [0.0, 0.0, 19.85], [0.0, 2.12, 19.85], [-11.83, 11.31, 19.85], [-13.31, 6.72, 21.33], [-10.35, 6.72, 21.33], [-11.82, 11.42, 22.79], [0.02, 1.96, 22.74], [-11.81, 6.74, 22.83], [-11.84, 8.81, 22.72], [0.02, 4.6, 22.78], [-10.26, 6.4, 24.15], [-13.24, 6.87, 24.5], [0.04, 4.69, 25.39], [-11.82, 8.68, 26.35], [-0.0, 0.06, 25.82], [-0.34, 2.2, 25.85], [-11.88, 11.43, 25.77], [-10.59, 6.39, 26.96], [1.03, 6.72, 6.95], [-6.04, 4.67, 8.03], [-3.08, 2.06, 8.03], [-3.23, 6.72, 8.0], [-2.77, 8.74, 7.99], [-2.77, 4.7, 7.98], [-1.35, 6.72, 9.38], [1.64, 6.71, 9.67], [-2.94, 4.74, 10.99], [-2.95, 8.69, 10.99], [-0.03, 6.72, 10.95], [-2.95, 2.13, 10.94], [-5.92, 4.59, 10.94], [1.48, 6.72, 12.46], [-1.48, 6.72, 12.46], [-5.91, 4.73, 13.94], [-2.96, 1.98, 13.94], [-2.96, 6.72, 13.94], [-2.96, 8.83, 13.94], [-2.96, 4.6, 13.94], [-1.48, 6.72, 15.41], [1.48, 6.72, 15.41], [-2.96, 4.73, 16.89], [-2.96, 8.7, 16.89], [-0.0, 6.72, 16.89], [-2.96, 2.12, 16.89], [-5.91, 4.6, 16.89], [1.48, 6.72, 18.37], [-1.48, 6.72, 18.37], [-5.91, 4.73, 19.85], [-2.96, 1.98, 19.85], [-2.96, 6.72, 19.85], [-2.96, 8.83, 19.85], [-2.96, 4.6, 19.85], [-1.48, 6.72, 21.33], [1.48, 6.72, 21.33], [-2.95, 4.79, 22.75], [-2.96, 8.7, 22.78], [0.01, 6.76, 22.77], [-2.93, 2.15, 22.71], [-5.96, 4.61, 22.84], [1.48, 6.79, 24.29], [-1.39, 6.77, 24.29], [-5.92, 4.72, 25.86], [-3.04, 2.18, 25.46], [-2.96, 6.7, 25.8], [-2.9, 8.79, 25.56], [-2.69, 4.68, 25.54], [-13.85, 7.12, 27.56], [-6.23, 6.51, 49.05], [-5.03, 9.9, 48.78], [-3.79, 6.56, 48.08], [-9.11, 7.8, 47.41], [-7.95, 11.34, 47.3], [-3.44, 8.54, 45.91], [-5.35, 5.27, 45.61], [-2.05, 6.22, 44.98], [-6.48, 9.97, 44.27], [-8.23, 6.76, 44.11], [-3.27, 5.1, 42.66], [-2.06, 8.6, 42.51], [-9.47, 5.62, 41.81], [-6.26, 6.52, 41.1], [-5.09, 10.02, 40.96], [-9.43, 7.24, 39.49], [-2.35, 4.02, 39.35], [-8.01, 4.93, 38.63], [-3.59, 8.66, 37.94], [-5.34, 5.45, 37.79], [-6.29, 10.5, 36.34], [-8.04, 7.29, 36.19], [-6.58, 4.3, 35.49], [-3.37, 5.21, 34.78], [-2.2, 8.71, 34.64], [-6.43, 5.97, 33.23], [-5.31, 9.48, 32.92], [-5.06, 3.73, 32.13], [-9.42, 7.32, 31.86], [-2.38, 3.82, 31.29], [-6.37, 3.06, 29.76], [-4.56, 6.33, 29.54], [-3.86, 2.43, 29.29], [-9.37, 4.75, 28.57], [-7.57, 7.86, 28.51], [2.64, 6.51, 49.05], [0.89, 3.18, 48.78], [-12.66, 6.56, 48.08], [-0.24, 7.8, 47.41], [-2.04, 4.62, 47.3], [-12.31, 8.54, 45.91], [-11.26, 11.98, 45.61], [-10.92, 6.22, 44.98], [-0.57, 3.26, 44.27], [0.64, 6.76, 44.11], [-9.18, 11.81, 42.66], [-10.93, 8.6, 42.51], [-0.6, 5.62, 41.81], [2.61, 6.52, 41.1], [0.83, 3.3, 40.96], [-0.56, 7.24, 39.49], [-8.26, 10.74, 39.35], [0.86, 4.93, 38.63], [-12.46, 8.66, 37.94], [-11.25, 12.17, 37.79], [-0.38, 3.78, 36.34], [0.83, 7.29, 36.19], [-12.49, 11.02, 35.49], [-9.28, 11.92, 34.78], [-11.07, 8.71, 34.64], [2.31, 5.94, 33.19], [0.59, 2.64, 33.04], [-11.02, 10.38, 32.32], [-0.72, 7.07, 31.78], [-8.41, 10.99, 31.51], [-12.08, 9.11, 30.08], [-11.15, 12.58, 29.67], [-9.46, 9.42, 29.45], [-0.42, 2.64, 28.4], [-0.03, 6.74, 28.21]], "relaxed_positions_A": [[-4.88, 6.72, 6.95], [-9.0, 11.38, 8.03], [-6.04, 8.77, 8.03], [-9.15, 6.72, 8.0], [-8.69, 8.74, 7.99], [-8.69, 4.7, 7.98], [-7.26, 6.72, 9.38], [-4.28, 6.71, 9.67], [-8.86, 4.74, 10.99], [-8.86, 8.69, 10.99], [-5.94, 6.72, 10.95], [-5.91, 8.84, 10.94], [-8.87, 11.3, 10.94], [-4.44, 6.72, 12.46], [-7.39, 6.72, 12.46], [-8.87, 11.45, 13.94], [-5.91, 8.7, 13.94], [-8.87, 6.72, 13.94], [-8.87, 8.83, 13.94], [-8.87, 4.6, 13.94], [-7.39, 6.72, 15.41], [-4.44, 6.72, 15.41], [-8.87, 4.73, 16.89], [-8.87, 8.7, 16.89], [-5.91, 6.72, 16.89], [-5.91, 8.83, 16.89], [-8.87, 11.31, 16.89], [-4.44, 6.72, 18.37], [-7.39, 6.72, 18.37], [-8.87, 11.45, 19.85], [-5.91, 8.7, 19.85], [-8.87, 6.72, 19.85], [-8.87, 8.83, 19.85], [-8.87, 4.6, 19.85], [-7.39, 6.72, 21.33], [-4.44, 6.72, 21.33], [-8.81, 4.72, 22.76], [-8.9, 8.7, 22.79], [-5.93, 6.71, 22.84], [-5.9, 8.83, 22.84], [-9.06, 11.33, 22.83], [-4.36, 6.67, 24.24], [-7.3, 6.73, 24.43], [-9.02, 11.34, 25.65], [-5.7, 8.69, 25.74], [-9.04, 6.75, 25.75], [-9.27, 8.76, 25.42], [-8.58, 4.63, 25.99], [-4.47, 6.58, 27.09], [-10.8, 6.72, 6.95], [-0.13, 4.67, 8.03], [-11.95, 8.77, 8.03], [2.68, 6.72, 8.0], [0.18, 2.02, 7.99], [-11.64, 11.41, 7.98], [-13.17, 6.72, 9.38], [-10.19, 6.71, 9.67], [-11.81, 11.46, 10.99], [0.01, 1.98, 10.99], [-11.86, 6.72, 10.95], [-11.82, 8.84, 10.94], [-0.0, 4.59, 10.94], [-10.35, 6.72, 12.46], [-13.31, 6.72, 12.46], [0.0, 4.73, 13.94], [-11.83, 8.7, 13.94], [-14.78, 6.72, 13.94], [0.0, 2.12, 13.94], [-11.83, 11.31, 13.94], [-13.31, 6.72, 15.41], [-10.35, 6.72, 15.41], [-11.83, 11.45, 16.89], [0.0, 1.98, 16.89], [-11.83, 6.72, 16.89], [-11.83, 8.83, 16.89], [0.0, 4.6, 16.89], [-10.35, 6.72, 18.37], [-13.31, 6.72, 18.37], [0.0, 4.73, 19.85], [-11.83, 8.7, 19.85], [0.0, 0.0, 19.85], [0.0, 2.12, 19.85], [-11.83, 11.31, 19.85], [-13.31, 6.72, 21.33], [-10.35, 6.72, 21.33], [-11.81, 11.42, 22.81], [0.02, 1.97, 22.77], [-11.82, 6.75, 22.82], [-11.84, 8.81, 22.7], [0.03, 4.61, 22.77], [-10.26, 6.43, 24.14], [-13.22, 6.88, 24.49], [0.04, 4.72, 25.42], [-11.81, 8.67, 26.36], [0.02, 0.06, 25.8], [-0.32, 2.2, 25.8], [-11.85, 11.44, 25.72], [-10.58, 6.41, 26.97], [1.03, 6.72, 6.95], [-6.04, 4.67, 8.03], [-3.08, 2.06, 8.03], [-3.23, 6.72, 8.0], [-2.77, 8.74, 7.99], [-2.77, 4.7, 7.98], [-1.35, 6.72, 9.38], [1.64, 6.71, 9.67], [-2.94, 4.74, 10.99], [-2.95, 8.69, 10.99], [-0.03, 6.72, 10.95], [-2.95, 2.13, 10.94], [-5.92, 4.59, 10.94], [1.48, 6.72, 12.46], [-1.48, 6.72, 12.46], [-5.91, 4.73, 13.94], [-2.96, 1.98, 13.94], [-2.96, 6.72, 13.94], [-2.96, 8.83, 13.94], [-2.96, 4.6, 13.94], [-1.48, 6.72, 15.41], [1.48, 6.72, 15.41], [-2.96, 4.73, 16.89], [-2.96, 8.7, 16.89], [0.0, 6.72, 16.89], [-2.96, 2.12, 16.89], [-5.91, 4.6, 16.89], [1.48, 6.72, 18.37], [-1.48, 6.72, 18.37], [-5.91, 4.73, 19.85], [-2.96, 1.98, 19.85], [-2.96, 6.72, 19.85], [-2.96, 8.83, 19.85], [-2.96, 4.6, 19.85], [-1.48, 6.72, 21.33], [1.48, 6.72, 21.33], [-2.94, 4.79, 22.75], [-2.97, 8.69, 22.78], [0.01, 6.76, 22.78], [-2.93, 2.15, 22.7], [-5.96, 4.61, 22.81], [1.48, 6.79, 24.29], [-1.39, 6.77, 24.29], [-5.94, 4.71, 25.85], [-3.05, 2.17, 25.47], [-2.99, 6.7, 25.77], [-2.91, 8.78, 25.53], [-2.68, 4.68, 25.53], [-13.85, 7.14, 27.54], [-6.18, 6.58, 49.01], [-4.97, 9.97, 48.74], [-3.74, 6.63, 48.04], [-9.05, 7.87, 47.38], [-7.9, 11.41, 47.26], [-3.38, 8.61, 45.88], [-5.29, 5.34, 45.57], [-2.0, 6.3, 44.94], [-6.43, 10.04, 44.23], [-8.18, 6.83, 44.07], [-3.22, 5.17, 42.62], [-2.01, 8.68, 42.47], [-9.42, 5.69, 41.78], [-6.21, 6.59, 41.06], [-5.04, 10.09, 40.92], [-9.38, 7.31, 39.46], [-2.29, 4.09, 39.32], [-7.96, 5.0, 38.6], [-3.54, 8.73, 37.91], [-5.29, 5.52, 37.75], [-6.24, 10.57, 36.3], [-7.99, 7.36, 36.15], [-6.52, 4.37, 35.46], [-3.31, 5.28, 34.74], [-2.14, 8.78, 34.6], [-6.39, 6.03, 33.16], [-5.26, 9.52, 32.93], [-5.01, 3.74, 32.11], [-9.4, 7.37, 31.84], [-2.33, 3.88, 31.26], [-6.36, 3.01, 29.76], [-4.58, 6.31, 29.54], [-3.82, 2.5, 29.23], [-9.33, 4.73, 28.55], [-7.59, 7.86, 28.55], [2.69, 6.58, 49.01], [0.94, 3.26, 48.74], [-12.61, 6.63, 48.04], [-0.18, 7.87, 47.38], [-1.99, 4.7, 47.26], [-12.26, 8.61, 45.88], [-11.21, 12.06, 45.57], [-10.87, 6.3, 44.94], [-0.52, 3.33, 44.23], [0.69, 6.83, 44.07], [-9.13, 11.88, 42.62], [-10.88, 8.68, 42.47], [-0.54, 5.69, 41.78], [2.66, 6.59, 41.06], [0.88, 3.38, 40.92], [-0.51, 7.31, 39.46], [-8.21, 10.81, 39.32], [0.91, 5.0, 38.6], [-12.41, 8.73, 37.91], [-11.2, 12.24, 37.75], [-0.32, 3.85, 36.3], [0.89, 7.36, 36.15], [-12.44, 11.09, 35.46], [-9.23, 11.99, 34.74], [-11.01, 8.78, 34.6], [2.36, 6.03, 33.15], [0.64, 2.73, 33.02], [-10.99, 10.44, 32.3], [-0.7, 7.13, 31.75], [-8.36, 11.01, 31.49], [-12.06, 9.19, 30.05], [-11.06, 12.65, 29.7], [-9.44, 9.51, 29.38], [-0.4, 2.64, 28.39], [0.0, 6.78, 28.29]], "largest_force_eV_per_A": 0.073}, "notes_on_the_results": {"warnings": ["Ba₂ZrO₄'s bare levels, and so the dipole, are those of its partly filled plane, and may be far from a real surface's. So may the line-up, where the crystals hardly bond.", "The joined cell has rearranged, moving an atom of O in Ba₂ZrO₄ by 2.5 Å and an atom of Ba in Ba₂ZnBi₂ by 1.3 Å, and another search could end elsewhere."]}, "run_times": ["structure search with the learned potential PET-MAD and D3 (217 atoms): 327 s on 16 vCPUs (Intel Xeon).", "r²SCAN+rVV10 potentials and edges of a bulk crystal in our DFT code, 2 runs (7 to 10 atoms): 8 to 13 s each on 16 vCPUs (AMD EPYC).", "HSE06 band edges of a bulk crystal in our DFT code, 2 runs (7 to 10 atoms): 9 to 21 s each on 16 vCPUs (AMD EPYC).", "r²SCAN+rVV10 relaxation of a slab in our DFT code, 3 runs (70 to 217 atoms): 82 to 2,005 s each on 16 vCPUs (AMD EPYC).", "r²SCAN+rVV10 single point of a slab in our DFT code (217 atoms): 309 s on 60 vCPUs (Intel Xeon).", "r²SCAN+rVV10 single point of a slab in our DFT code, 2 runs (70 to 147 atoms): 70 to 149 s each on 16 vCPUs (AMD EPYC)."]}